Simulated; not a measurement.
{"series": "Light impurities in Ti₃SiC₂, at Si vacancies", "what_changes": "the guest", "about": "These values are gathered from the members' own records, and the series may have further members that aren't given here. A pair of members is compared in the methods that have both. The methods disagree on it if two put it in opposite orders, each by more than any stated margin, and it's otherwise too close to tell if one is within that margin. Signs are counted likewise. A percentage is null where the mean size is within the margin. Agreement between methods doesn't show that they're right.", "quantities": [{"quantity": "the static solution energy from the guest's element, with the removed atom going to its own pure element, in eV", "methods_and_checks": ["Calculated in VASP, in an ideal crystal, at r²SCAN's structures, which began from learned potentials' searches. The other methods are single points. We found no sound measurement for this sort of guest and host, so these values are unchecked."], "members": [{"member": "H", "note": "The guest's element is taken as H₂ gas.", "r²SCAN": 1.17, "r²SCAN+rVV10": 1.28, "PBEsol": 1.58, "RPBE": 1.36}, {"member": "B", "note": "The guest's element is taken as α-rhombohedral B.", "r²SCAN": 1.57, "r²SCAN+rVV10": 1.64, "PBEsol": 1.98, "RPBE": 1.66}, {"member": "N", "note": "The guest's element is taken as N₂ gas. In the lowest interstitial at least one of the host's atoms has left its own site, which may take a high barrier. The values assume that such an atom stays near, though it may go off altogether and leave the guest with a vacancy. By the quicker settings, the guest in the undisturbed crystal lies about 0.1 eV higher, and would have a higher solution energy, a stronger binding to vacancies and perhaps a lower barrier, by up to that much. Its own record lists a doubt.", "r²SCAN": 0.78, "r²SCAN+rVV10": 0.84, "PBEsol": 1.24, "RPBE": 1.26}, {"member": "O", "note": "The guest's element is taken as O₂ gas. In the lowest interstitial at least one of the host's atoms has left its own site, which may take a high barrier. The values assume that such an atom stays near, though it may go off altogether and leave the guest with a vacancy. Its own record lists a doubt.", "r²SCAN": -2.04, "r²SCAN+rVV10": -2.0, "PBEsol": -1.42, "RPBE": -1.42}, {"member": "F", "note": "The guest's element is taken as F₂ gas.", "r²SCAN": -2.55, "r²SCAN+rVV10": -2.5, "PBEsol": -1.74, "RPBE": -1.86}, {"member": "Cl", "note": "The guest's element is taken as Cl₂ gas. In the lowest interstitial at least one of the host's atoms has left its own site, which may take a high barrier. The values assume that such an atom stays near, though it may go off altogether and leave the guest with a vacancy. By the quicker settings, the guest in the undisturbed crystal lies about 8.7 eV higher, and would have a higher solution energy, a stronger binding to vacancies and perhaps a lower barrier, by up to that much. Its own record lists a doubt.", "r²SCAN": 0.0, "r²SCAN+rVV10": -0.1, "PBEsol": 0.26, "RPBE": 0.57}], "agreement": {"margin": 0.03, "all methods": {"on_each_member's_sign": {"agree": 5, "disagree": 1}, "on_each_pair's_order": {"agree": 15, "disagree": 0}}, "r²SCAN+rVV10 against r²SCAN": {"on_each_member's_sign": {"agree": 5, "disagree": 0, "too_close_to_tell": 1}, "on_each_pair's_order": {"agree": 15, "disagree": 0}, "mean_difference": 0.0383, "mean_absolute_difference_as_percent_of_the_mean_size": 5.3, "mean_absolute_difference_in_changes_between_members_as_percent_of_their_mean_size": 3.7}, "PBEsol against r²SCAN": {"on_each_member's_sign": {"agree": 5, "disagree": 0, "too_close_to_tell": 1}, "on_each_pair's_order": {"agree": 15, "disagree": 0}, "mean_difference": 0.495, "mean_absolute_difference_as_percent_of_the_mean_size": 36.6, "mean_absolute_difference_in_changes_between_members_as_percent_of_their_mean_size": 11.1}, "RPBE against r²SCAN": {"on_each_member's_sign": {"agree": 5, "disagree": 0, "too_close_to_tell": 1}, "on_each_pair's_order": {"agree": 15, "disagree": 0}, "mean_difference": 0.44, "mean_absolute_difference_as_percent_of_the_mean_size": 32.6, "mean_absolute_difference_in_changes_between_members_as_percent_of_their_mean_size": 14.1}}}, {"quantity": "the static binding energy of an interstitial guest to the vacancy, positive where they attract, in eV", "methods_and_checks": ["Calculated in VASP, in an ideal crystal, at r²SCAN's structures, which began from learned potentials' searches. The other methods are single points. We found no sound measurement for this sort of guest and host, so these values are unchecked."], "members": [{"member": "H", "r²SCAN": 1.23, "r²SCAN+rVV10": 1.25, "PBEsol": 1.06, "RPBE": 1.09}, {"member": "B", "r²SCAN": 0.61, "r²SCAN+rVV10": 0.68, "PBEsol": 0.6, "RPBE": 0.5}, {"member": "N", "note": "In the lowest interstitial at least one of the host's atoms has left its own site, which may take a high barrier. The values assume that such an atom stays near, though it may go off altogether and leave the guest with a vacancy. By the quicker settings, the guest in the undisturbed crystal lies about 0.1 eV higher, and would have a higher solution energy, a stronger binding to vacancies and perhaps a lower barrier, by up to that much. Its own record lists a doubt.", "r²SCAN": 0.13, "r²SCAN+rVV10": 0.15, "PBEsol": 0.12, "RPBE": 0.16}, {"member": "O", "note": "In the lowest interstitial at least one of the host's atoms has left its own site, which may take a high barrier. The values assume that such an atom stays near, though it may go off altogether and leave the guest with a vacancy. Its own record lists a doubt.", "r²SCAN": 1.3, "r²SCAN+rVV10": 1.35, "PBEsol": 1.18, "RPBE": 1.23}, {"member": "F", "r²SCAN": 2.19, "r²SCAN+rVV10": 2.28, "PBEsol": 2.22, "RPBE": 2.02}, {"member": "Cl", "note": "In the lowest interstitial at least one of the host's atoms has left its own site, which may take a high barrier. The values assume that such an atom stays near, though it may go off altogether and leave the guest with a vacancy. By the quicker settings, the guest in the undisturbed crystal lies about 8.7 eV higher, and would have a higher solution energy, a stronger binding to vacancies and perhaps a lower barrier, by up to that much. Its own record lists a doubt.", "r²SCAN": 3.04, "r²SCAN+rVV10": 3.19, "PBEsol": 3.36, "RPBE": 2.91}], "agreement": {"margin": 0.03, "all methods": {"on_each_member's_sign": {"agree": 6, "disagree": 0}, "on_each_pair's_order": {"agree": 15, "disagree": 0}}, "r²SCAN+rVV10 against r²SCAN": {"on_each_member's_sign": {"agree": 6, "disagree": 0}, "on_each_pair's_order": {"agree": 15, "disagree": 0}, "mean_difference": 0.0667, "mean_absolute_difference_as_percent_of_the_mean_size": 4.7, "mean_absolute_difference_in_changes_between_members_as_percent_of_their_mean_size": 4.5}, "PBEsol against r²SCAN": {"on_each_member's_sign": {"agree": 6, "disagree": 0}, "on_each_pair's_order": {"agree": 15, "disagree": 0}, "mean_difference": 0.00667, "mean_absolute_difference_as_percent_of_the_mean_size": 7.8, "mean_absolute_difference_in_changes_between_members_as_percent_of_their_mean_size": 15.0}, "RPBE against r²SCAN": {"on_each_member's_sign": {"agree": 6, "disagree": 0}, "on_each_pair's_order": {"agree": 15, "disagree": 0}, "mean_difference": -0.0983, "mean_absolute_difference_as_percent_of_the_mean_size": 7.6, "mean_absolute_difference_in_changes_between_members_as_percent_of_their_mean_size": 6.4}}}]}